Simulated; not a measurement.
{"series": "Adsorption of Hf(OiPr)4 on TiN(111)", "what_changes": "how the surface is ended", "about": "These values are gathered from the members' own records, and the series may have further members that aren't given here. A pair of members is compared in the methods that have both. The methods disagree on it if two put it in opposite orders, each by more than any stated margin, and it's otherwise too close to tell if one is within that margin. Signs are counted likewise. A percentage is null where the mean size is within the margin. Agreement between methods doesn't show that they're right.", "quantities": [{"quantity": "adsorption energy, in eV", "methods_and_checks": ["Plane-wave PAW DFT, with one adsorbate in a periodic slab's cell. A learned potential proposed the poses, r²SCAN+rVV10 relaxed the best, and the other functionals took its lowest structure, which they relaxed again on metals and left as it was elsewhere, so another form may be lower in them. Each value is for the lowest structure found in which the adsorbate stays whole, counted from the clean slab and the free adsorbate, and is negative for binding. A member that reacted in every start, or in effect in its lowest structure, is missing. Reactions weren't searched for and no barrier was calculated, so a member with no remark on a lower product may be only metastable too. Members can also differ in their cell, as each one's coverage shows, and unlike surfaces in their slab's thickness and in how fully they're ended."], "members": [{"member": "TiN(111), with a full layer of NH in the places of the next N", "note": "0.7 per nm²; Hf bonded to the surface's N at 2.36 Å, hydrogen-bonded; counted from the monomer, though its vapour can be largely dimers; its class is unchecked against measurements", "r²SCAN+rVV10": -1.52, "rev-vdW-DF2": -1.15, "vdW-DF2": -0.68}, {"member": "TiN(111), with a full layer of O in the places of the next N", "note": "0.7 per nm²; O bonded to the surface's Ti at 1.89 Å, with 3 Ti–N bonds of the slab opened; counted from the monomer, though its vapour can be largely dimers; the search also met a lower product of a reaction, at -2.95 eV in r²SCAN+rVV10; its class is unchecked against measurements", "r²SCAN+rVV10": -2.08, "rev-vdW-DF2": -1.79, "vdW-DF2": -2.39}, {"member": "TiN(111), with a full layer of O in the places of the next N, and H on one O in three", "note": "0.6 per nm²; Hf bonded to the surface's O at 2.20 Å, hydrogen-bonded; counted from the monomer, though its vapour can be largely dimers; its class is unchecked against measurements", "r²SCAN+rVV10": -2.76, "rev-vdW-DF2": -2.44, "vdW-DF2": -2.08}], "agreement": {"margin": 0.05, "all methods": {"on_each_member's_sign": {"agree": 3, "disagree": 0}, "on_each_pair's_order": {"agree": 2, "disagree": 1}}, "rev-vdW-DF2 against r²SCAN+rVV10": {"on_each_member's_sign": {"agree": 3, "disagree": 0}, "on_each_pair's_order": {"agree": 3, "disagree": 0}, "mean_difference": 0.327, "mean_absolute_difference_as_percent_of_the_mean_size": 15.4, "mean_absolute_difference_in_changes_between_members_as_percent_of_their_mean_size": 6.5}, "vdW-DF2 against r²SCAN+rVV10": {"on_each_member's_sign": {"agree": 3, "disagree": 0}, "on_each_pair's_order": {"agree": 2, "disagree": 1}, "mean_difference": 0.403, "mean_absolute_difference_as_percent_of_the_mean_size": 28.8, "mean_absolute_difference_in_changes_between_members_as_percent_of_their_mean_size": 92.7}}}]}